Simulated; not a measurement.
{"reaction": "SiH(CH3)3 + Br → SiH(CH2)(CH3)2 + HBr", "what": "Abstraction in the gas: Br takes H from C.", "about": "One reaction of two uncharged molecules in the gas. The first is a precursor for atomic layer or chemical vapour deposition, a fragment of one or the product of its earlier exchanges, and the other a co-reactant, etchant, by-product or radical that it may meet. Such reactions run where doses overlap, and are only analogues of those on a surface. The reaction was listed by rule, so the same pair may react faster in another way, and its molecules may never have been made. Each is taken as a monomer, though some, such as BH3 and many of Al's, dimerise. Formulas show which atoms are joined, and no multiple bonds.", "method": {"program": "PySCF 2.15.1, in Gaussian basis sets with density fitting. Elements beyond Kr have scalar-relativistic core potentials, and lighter ones no relativity.", "search": "The learned potential OrbMol-v2 searched each molecule's shapes, conformers and spins. It sought the path from random guesses with the bonds half made, and by drawing the free molecules together, and followed each saddle down on both sides. Isomers of one complex are taken to interconvert freely.", "structures": "The lowest few forms of each molecule and the lowest path's saddles were relaxed in ωB97X-D3(BJ), in def2-TZVP with def2-SVP on C and H. So were that path's intermediates, and the reactants' complex and the deepest one where the potential binds them by over 34 kJ/mol, in one whole spin. That functional also gave the harmonic vibrations (by finite differences), the dipoles, the Mayer bond orders and the Hirshfeld charges, whose free atoms are spherical, spin-restricted Hartree–Fock ones.", "energies": "Single points on those structures in def2-TZVPD, with no counterpoise correction. ωB97M-V is the main method, and each molecule has the spin that is lowest in it. Open shells are unrestricted, and so is a singlet saddle, pair's complex or molecule with a partly filled d shell, where ωB97X-D3(BJ) finds that lower. Those states were tested for stability only in that functional, from which the others start. The d⁰ molecules of Cr, Ru and Os were tested too, unless a doubt says otherwise, but are taken as open shells only where all four functionals prefer that by 8 kJ/mol or more, since exact exchange favours it. Other singlet molecules are restricted and untested. r²SCAN has no exact exchange, and usually puts barriers too low. Spin–orbit coupling is left out, but for the levels of free O, OH and halogen atoms, which are from separate first-order PBE0 runs in our DFT code.", "CCSD(T)": "On restricted Hartree–Fock orbitals with a frozen core, in def2-TZVPP, plus MP2's change on going to def2-QZVPP. It isn't extrapolated to a complete basis. Transition metals' outer s and p shells, and the d shells of Ga to Br and In to I, are correlated in these valence bases with no counterpoise correction, which overbinds their saddles and complexes (by up to 26 kJ/mol, or 39%, in a few tests in MP2).", "thermal_terms": "Ideal gases at 1 bar, of rigid rotors with unscaled harmonic vibrations, each in one conformer. The entropy of modes under about 100 cm⁻¹ is damped by Grimme's formula. All the methods share these terms.", "rates": "Transition-state theory from the free reactants over each saddle, with Eckart's tunnelling. That is in series with their meeting, as hard spheres 5 Å across, and with the products' parting, by detailed balance with such a meeting (or for a single product, with its falling apart at kT/h). They're forward rates, in the limit of high pressure, with any complex in a steady state. An error of 10 kJ/mol changes one eightfold at 300 °C. The shared entropies' error can be tenfold too, and isn't in the spread."}, "known_errors": ["Against measurements on small molecules, ωB97M-V missed three of our five marks. Its reaction enthalpies are off by 7 kJ/mol on average (8%) in 27 cases with no transition metal, which passed, and by 20 (24%) in 14 with one, which missed. Its 16 rates of abstraction are off threefold on average, which passed. Its 12 other rates are off twentyfold, and their changes between like cases by 106%, which missed. The worst are its only two of transition metals: Ti(NMe2)4 with NH3 is ten million times too slow, for no known reason, and Fe(CO)4 with H2, which changes spin, 20,000 times too fast. Its 20 activation energies are off by 7 kJ/mol (42%), which missed. In that order CCSD(T), which lacks that Ti case, is off by 6%, 16%, elevenfold, eightfold and 21%. Four more cases have no calculated rate. Nearly all the rates are of silanes and germanes, and none is of Mo, W, Ru, Rh or Ir, nor of an exchange between centres, a silylation, an addition to an oxo or a transfer of O.", "In 47 random cases with a rate, most of them small, a separate search from other random starts gave one over ten times higher in 1 (2%), by 300,000 times, and over ten times lower in 2.", "DFT refines only the potential's lowest saddle for a stage, unless that fails. "], "molecules": {"SiH(CH3)3": {"spin": "singlet", "reacting_bonds": ["C–H 1.10 Å, order 0.93"], "charges_e": ["C -0.24"], "dipole_D": 0.64, "symmetry_number": 3}, "Br": {"spin": "doublet", "dipole_D": 0.0, "symmetry_number": 1}, "SiH(CH2)(CH3)2": {"spin": "doublet", "dipole_D": 0.62, "symmetry_number": 1}, "HBr": {"spin": "singlet", "reacting_bonds": ["Br–H 1.42 Å, order 0.99"], "charges_e": ["Br -0.10"], "dipole_D": 0.95, "symmetry_number": 1}}, "reaction_enthalpy_at_298_K_kJ_mol": {"ωB97M-V": 65.9, "PW6B95-D3(BJ)": 59.9, "PBE0-D3(BJ)": 53.5, "r²SCAN-D4": 40.0, "CCSD(T)": 57.0, "range": "25.9 kJ/mol, 47% of their mean size", "signs": "agree"}, "of_which_zero_point_kJ_mol": -20.2, "reaction_entropy_at_298_K_J_mol_K": 42.0, "ωB97M-V_reaction_free_energy_at_1_bar_kJ_mol": {"100 °C": 50.4, "200 °C": 46.3, "300 °C": 42.1, "400 °C": 37.9}, "paths": [{"whole_spin": "doublet", "tries": 168, "path": "The lowest that one search found. A lower one may exist.", "another_search": "Those tries were in two searches, and the other's path is 2.2 powers of ten slower at 300 °C in ωB97M-V.", "stages": [{"no_barrier": "On the potential the free products can fall together into the reactants' complex with no barrier. ωB97X-D3(BJ) single points at 19 places on that approach, from +2 to -73 kJ/mol over those molecules in their lowest spins, show none over 4 kJ/mol, though one between two of them wouldn't show, and that functional and basis tend to bind more than ωB97M-V does."}]}], "rates": {"caution": "Some of these results are doubtful; see the notes after them.", "no_saddle": "The methods enter only by the reaction's free energy, so their agreement says nothing of the rate's error.", "°C": [100, 200, 300, 400], "log10_rate_constant_cm3_per_molecule_and_s": {"ωB97M-V": [-16.5, -14.5, -13.2, -12.3], "PW6B95-D3(BJ)": [-15.7, -13.8, -12.6, -11.8], "PBE0-D3(BJ)": [-14.8, -13.1, -12.1, -11.3], "r²SCAN-D4": [-12.9, -11.7, -10.8, -10.3], "CCSD(T)": [-15.2, -13.5, -12.4, -11.6], "range": [3.6, 2.8, 2.4, 2.0]}, "ωB97M-V_log10_chance_per_collision": [-7.1, -5.1, -3.8, -2.9], "ωB97M-V_limited_at_300_°C_by": "the products' parting, so this is only a ceiling, and the need to line up can make the real rate far lower", "notes_on_the_results": {"caution": ["The other search's path has a saddle, whose enthalpy in ωB97M-V is +57 kJ/mol over the free reactants, and gives a log10 rate constant of -15.4 at 300 °C. The path here may go through as narrow a pass, whose entropy its ceiling leaves out, so the real rate may be as low as that."]}}, "doubts": ["Some of these results are doubtful; see the notes after them."], "notes_on_the_results": {"doubts": ["The other search's path has a saddle, whose enthalpy in ωB97M-V is +57 kJ/mol over the free reactants, and gives a log10 rate constant of -15.4 at 300 °C. The path here may go through as narrow a pass, whose entropy its ceiling leaves out, so the real rate may be as low as that."]}, "run_times": ["search over shapes, conformers and spins, with the learned potential OrbMol-v2, 3 runs (2 to 14 atoms): 14 to 17 s each on 4 vCPUs (AMD EPYC, Intel Xeon).", "ωB97X-D3(BJ) relaxations and vibrations, and single points in four functionals, in PySCF, 4 runs (1 to 14 atoms): 7 to 467 s each on 4 vCPUs (AMD EPYC).", "search for a reaction's path, with the learned potential OrbMol-v2, 2 runs (15 atoms): 150 to 271 s each on 16 vCPUs (AMD EPYC, Intel Xeon).", "ωB97X-D3(BJ) saddle search and vibrations, and single points in four functionals, in PySCF (15 atoms): 6,939 s on 8 vCPUs (AMD EPYC).", "CCSD(T) in a triple-zeta basis, and MP2 in that and a quadruple-zeta one, in PySCF (15 atoms): 9,015 s on 32 vCPUs (AMD EPYC).", "ωB97X-D3(BJ) single points along a path, in PySCF (15 atoms): 698 s on 8 vCPUs (Intel Xeon).", "CCSD(T) in a triple-zeta basis, and MP2 in that and a quadruple-zeta one, in PySCF (14 atoms): 525 s on 8 vCPUs (Intel Xeon).", "CCSD(T) in a triple-zeta basis, and MP2 in that and a quadruple-zeta one, in PySCF, 2 runs (1 to 2 atoms): 5 to 6 s each on 4 vCPUs (AMD EPYC).", "CCSD(T) in a triple-zeta basis, and MP2 in that and a quadruple-zeta one, in PySCF (13 atoms): 1,046 s on 16 vCPUs (AMD EPYC)."]}